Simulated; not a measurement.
{"material": "amorphous Si₅₅Y₃₁Al₁₄ oxynitride with 31% N", "family": "silicate, aluminate and oxynitride glasses", "design": {"Al": 14, "Mg": 0, "Sr": 0, "La": 0, "Y": 31, "Sc": 0, "Ta": 0, "Ti": 0, "nitrogen": 31}, "nominal_atomic_percent": {"Si": 21.68, "Y": 12.22, "Al": 5.52, "O": 41.8, "N": 18.78}, "method": "One small cell of this glass, which a learned potential quenched from the melt. r²SCAN in the DFT code relaxed the atoms without spin, in a cell whose volume the potential had set, and HSE06 was run on the result. A gap lies between a cell's highest filled and lowest empty levels at Γ, so tail and defect states count. The formation energy is from the elements' crystals and O₂ and N₂ molecules, with no correction. The quench is many orders of magnitude faster than any real melt's, and the glass has no hydrogen or pores, so a deposited film may be denser or lighter. This composition may crystallise, unmix or lose nitrogen when it is really melted.", "check_against_measurements": "None of these values has been checked against measurements.", "atoms_in_the_cell": {"Al": 5, "N": 15, "O": 34, "Si": 17, "Y": 10}, "shows_crystalline_order": false, "formation_energy_ev_per_atom": -2.606, "r2scan_gap_ev": 3.922, "hse06_gap_ev": 4.829, "relaxation": {"converged": true, "steps": 5, "energy_change_ev": -0.099, "largest_force_left_ev_per_angstrom": 0.036}, "structure_from_the_learned_potential": {"cubic_cell_side_angstrom": 10.131, "positions_angstrom": {"Al": [[10.036, 9.328, 1.326], [6.561, 3.949, 5.96], [9.953, 6.971, 3.952], [8.258, 3.449, 8.407], [5.008, 9.867, 2.423]], "N": [[9.945, 7.652, 0.382], [1.671, 2.621, 5.914], [1.447, 5.415, 6.926], [4.901, 3.418, 5.26], [6.774, 7.649, 8.825], [0.728, 8.444, 7.699], [1.231, 9.796, 10.018], [7.955, 8.958, 6.615], [4.457, 9.1, 3.932], [3.163, 4.756, 0.506], [9.654, 3.795, 7.199], [5.299, 8.292, 6.532], [2.253, 2.965, 8.432], [5.791, 1.343, 3.309], [6.594, 5.701, 6.605]], "O": [[4.878, 6.737, 0.474], [5.547, 2.612, 9.967], [6.933, 2.895, 7.315], [8.654, 0.206, 1.134], [8.663, 2.299, 9.604], [1.504, 7.113, 3.351], [4.787, 0.872, 5.886], [6.187, 0.17, 8.328], [5.201, 4.787, 2.911], [8.465, 1.174, 3.757], [3.512, 0.525, 9.025], [0.751, 0.139, 2.547], [9.52, 5.743, 2.41], [2.39, 7.294, 9.466], [6.052, 9.09, 1.135], [2.343, 2.015, 0.801], [2.81, 9.303, 6.006], [4.092, 5.868, 8.237], [8.987, 8.1, 2.71], [8.973, 6.394, 7.673], [2.789, 4.378, 3.939], [4.403, 6.151, 5.134], [7.592, 2.916, 1.928], [9.962, 8.459, 5.046], [0.718, 3.891, 0.573], [0.719, 3.04, 3.42], [9.982, 0.512, 6.471], [9.571, 5.728, 5.119], [3.479, 9.928, 1.562], [3.169, 1.756, 3.91], [7.537, 3.311, 4.599], [6.778, 7.323, 4.353], [7.422, 4.912, 9.129], [7.332, 6.695, 1.129]], "Si": [[7.388, 6.176, 8.06], [4.387, 4.734, 4.272], [4.41, 9.388, 5.548], [9.641, 9.005, 6.616], [0.948, 8.211, 9.367], [3.581, 6.118, 9.726], [9.893, 5.474, 6.682], [4.703, 1.878, 4.538], [8.917, 6.936, 1.492], [1.373, 3.735, 7.202], [2.68, 0.462, 0.317], [6.235, 7.66, 0.328], [7.26, 2.235, 3.358], [2.178, 3.452, 10.058], [5.875, 6.881, 5.592], [2.07, 2.918, 4.33], [6.608, 8.904, 7.608]], "Y": [[4.837, 2.105, 8.029], [2.819, 7.083, 7.005], [7.809, 9.17, 4.305], [2.177, 9.179, 3.635], [9.849, 2.093, 1.496], [1.529, 5.207, 2.197], [7.036, 1.005, 0.069], [5.976, 4.403, 0.966], [1.753, 0.586, 7.564], [9.532, 2.355, 5.358]]}}, "structure_relaxed_by_dft": {"cubic_cell_side_angstrom": 10.131, "positions_angstrom": {"Al": [[10.056, 9.331, 1.334], [6.564, 3.961, 5.97], [9.937, 6.956, 3.959], [8.258, 3.436, 8.402], [4.991, 9.869, 2.428]], "N": [[9.977, 7.656, 0.4], [1.63, 2.611, 5.914], [1.448, 5.402, 6.9], [4.888, 3.424, 5.293], [6.79, 7.659, 8.826], [0.741, 8.457, 7.7], [1.241, 9.812, 10.017], [7.957, 8.973, 6.619], [4.454, 9.094, 3.93], [3.161, 4.758, 0.492], [9.65, 3.789, 7.202], [5.323, 8.309, 6.517], [2.247, 2.961, 8.431], [5.776, 1.359, 3.308], [6.62, 5.712, 6.605]], "O": [[4.879, 6.746, 0.474], [5.548, 2.641, 9.951], [6.917, 2.897, 7.319], [8.686, 0.21, 1.11], [8.684, 2.274, 9.584], [1.491, 7.109, 3.354], [4.767, 0.871, 5.897], [6.2, 0.182, 8.341], [5.175, 4.756, 2.919], [8.437, 1.174, 3.756], [3.525, 0.525, 9.01], [0.759, 0.158, 2.55], [9.509, 5.734, 2.406], [2.404, 7.297, 9.449], [6.058, 9.099, 1.133], [2.361, 2.025, 0.782], [2.812, 9.288, 5.996], [4.106, 5.868, 8.233], [9.005, 8.099, 2.716], [8.988, 6.39, 7.682], [2.772, 4.399, 3.977], [4.413, 6.151, 5.133], [7.575, 2.887, 1.907], [9.952, 8.446, 5.056], [0.715, 3.894, 0.557], [0.736, 3.037, 3.408], [9.996, 0.494, 6.444], [9.551, 5.718, 5.123], [3.478, 9.931, 1.553], [3.166, 1.778, 3.912], [7.515, 3.322, 4.593], [6.772, 7.291, 4.344], [7.413, 4.903, 9.123], [7.339, 6.705, 1.128]], "Si": [[7.402, 6.177, 8.068], [4.377, 4.729, 4.287], [4.407, 9.388, 5.545], [9.646, 8.994, 6.616], [0.968, 8.221, 9.373], [3.589, 6.115, 9.717], [9.886, 5.463, 6.68], [4.697, 1.878, 4.548], [8.93, 6.943, 1.499], [1.362, 3.728, 7.209], [2.696, 0.471, 0.3], [6.239, 7.668, 0.328], [7.252, 2.242, 3.361], [2.169, 3.455, 10.051], [5.883, 6.878, 5.601], [2.068, 2.925, 4.344], [6.605, 8.917, 7.609]], "Y": [[4.837, 2.115, 8.034], [2.808, 7.072, 7.022], [7.783, 9.144, 4.303], [2.162, 9.177, 3.653], [9.861, 2.077, 1.488], [1.52, 5.189, 2.21], [7.06, 1.017, 0.081], [5.978, 4.414, 0.963], [1.742, 0.602, 7.571], [9.508, 2.332, 5.359]]}}, "run_times": ["a learned potential's quench at 7 K/ps in LAMMPS, 4 melts to a run, 4 runs (398 to 401 atoms): 4,342 to 6,537 s each on 4 vCPUs (AMD EPYC).", "a learned potential's quench of 6 small cells in LAMMPS (81 atoms): 298 s on 4 vCPUs (AMD EPYC).", "r²SCAN relaxation, 6 runs (79 to 81 atoms): 33 to 61 s each on 16 vCPUs (AMD EPYC, Intel Xeon).", "r²SCAN single point, 6 runs (79 to 81 atoms): 7 to 11 s each on 16 vCPUs (AMD EPYC, Intel Xeon).", "HSE06 single point, 6 runs (79 to 81 atoms): 18 to 30 s each on 16 vCPUs (AMD EPYC, Intel Xeon)."]}